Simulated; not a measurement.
{"formula": "MoO3", "space_group": "Pnma", "property": "elastic stiffness", "method": {"name": "r²SCAN, from the stresses under small strains with the atoms relaxed, at 0 K", "program": "dft", "known_error": "In our tests of r²SCAN on semiconductors and insulators without moments, the bulk modulus was typically 6% from the measured one (167 crystals), and the shear modulus 4%, mostly too high (57)."}, "notes": ["The remaining notes are on the crystal's structure and ground state.", "A crystal with this formula and space group has been made, but this one began from another, predicted structure, and needn't have the same arrangement of atoms.", "The gap in r²SCAN is typically 20 to 30% too narrow, by our tests."], "caution": "Some of these results are doubtful; see the notes after them.", "values": {"bulk_modulus_GPa": null, "shear_modulus_GPa": null, "young_modulus_GPa": null, "poisson_ratio": null, "elastically_stable": null, "elastic_constants_GPa": null, "density_g_per_cm3": 4.33}, "measured": ["Measured: density 4.7 g/cm³ (given as relative density).", "Measured: density 4.7 g/cm³ (rhombic).", "Measured: density 4.692 g/cm³ (molybdite, orthorhombic, 294 K)."], "structure": {"cell": {"a": 7.186, "b": 5.565, "c": 5.523}, "sites": [["Mo", "4c", 0.2592, 0.25, 0.167], ["O", "4c", 0.4968, 0.25, 0.3115], ["O", "8d", 0.2151, 0.5078, 0.4743]], "relaxed_in": "r²SCAN", "starting_structure": "a guess, made by putting other elements into another crystal's structure, and relaxing or resizing it with learned potentials"}, "ground_state": {"method": "r²SCAN", "program": "dft", "energy_above_hull_meV_per_atom": 0, "magnetic_order": "none"}, "notes_on_the_results": {"notes": ["A strain of about 1% moves atoms by up to 0.22 Å, too far for the stresses to be taken as linear in it, so there are no reliable elastic constants. The crystal is very soft along that motion, or unstable. Atoms of the site O2, counting that element's sites in the structure's order, move furthest, one of them roughly along [01−1], under the strain ε₃ = −1%, ε₆ = +1.5% (x along a and y in the plane of a and b).", "A linear fit to the stresses all the same gives, in GPa, C₁₁ = 178, C₁₂ = 23.4, C₁₃ = −20.4, C₂₂ = 102, C₂₃ = 15.3, C₃₃ = 64.6, C₄₄ = 22.5, C₅₅ = 59.6, C₆₆ = −1.3 (atoms relaxed under strains of about 1%, x along a and y in the plane of a and b). By those the crystal would be mechanically unstable. These numbers may be far off, and don't count as results."]}, "run_times": {"this_property": ["r²SCAN relaxation in a fixed cell for the elastic constants, 6 runs (16 atoms, 96 k-points): from 14 s to 20 s (both of those: 6 steps) on 16 vCPUs (AMD EPYC), summing to 97 s."]}}